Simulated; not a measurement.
{"formula": "EuZnPH", "space_group": "P6_3mc", "property": "magnetic ground state among collinear orders", "method": {"name": "r²SCAN", "program": "dft", "known_error": "On compounds whose moments are Eu's in our tests, it told rightly whether a magnet has a net moment or is an antiferromagnet in 40 of 65, gave a net moment to 25 of the 51 antiferromagnets, and gave moments to all 6 that have no magnetic order. Its competing phases and elements may have used any of our builds. Put on one zero, their energies agreed within 0.13 meV per atom in nine of ten, but about one magnetic run in fifty ended in another state."}, "notes": ["The moments are spins alone, and a site's is that within a sphere whose radius is about 0.4 of its atom's shortest bond.", "The polarisation is averaged over about 0.1 eV.", "r²SCAN can make the volume of a compound of divalent Eu 5% too small.", "r²SCAN can choose the wrong magnetic order in a metal."], "caution": "Some of these results are doubtful; see the notes after them.", "values": {"magnetic_order": "ferromagnetic", "kind_of_order_is_decided_in_this_method": true, "net_moment_μB_per_formula_unit": 6.99, "magnetisation_T": 1.17, "site_moments_μB": {"Eu": 6.64, "P": -0.03}, "spin_polarisation_at_fermi_level_percent": 85, "list_of_orders": [{"order": "parallel spins", "energy_meV_per_magnetic_atom": 0}, {"order": "spins opposed in none of the Eu–Eu pairs at 4.06 Å, half at 5.42 Å and half at 6.77 Å", "energy_meV_per_magnetic_atom": 5.7}, {"order": "spins opposed in none of the Eu–Eu pairs at 4.06 Å, all at 5.42 Å and all at 6.77 Å", "energy_meV_per_magnetic_atom": 13.6}, {"order": "spins opposed in 2/3 of the Eu–Eu pairs at 4.06 Å, 1/3 at 5.42 Å and all at 6.77 Å", "energy_meV_per_magnetic_atom": 18.3}]}, "structure": {"cell": {"a": 4.064, "c": 9.766}, "sites": [["Eu", "2b", "1/3", "2/3", 0], ["Zn", "2a", 0, 0, 0.2481], ["P", "2b", "1/3", "2/3", 0.3107], ["H", "2a", 0, 0, 0.0739]], "relaxed_in": "r²SCAN", "starting_structure": "a guess, made by putting other elements into another crystal's structure, and relaxing or resizing it with learned potentials"}, "ground_state": {"method": "r²SCAN", "program": "dft", "energy_above_hull_meV_per_atom": 0}, "notes_on_the_results": {"notes": ["By their coarse meshes of k-points, the list's energies can be several meV off.", "This is the lowest state found from eight collinear starts. The list's distances and energies, per Eu, are from rougher runs with fewer k-points, on the structure relaxed from parallel spins. With the full k-points, and relaxed only where that promised a gain, the best other state lies 5.6 meV per Eu higher. The list leaves out further states, from +20 up.", "It isn't a half-metal: the minority spin has a gap of 1.36 eV, but the Fermi level lies 0.11 eV above it. r²SCAN puts europium's filled 4f states too high, which often closes a gap, and then makes its magnetic order and spin polarisation unreliable. In that functional the crystal's electrons nearly fill whole bands, so the real one may well be a semiconductor."]}}